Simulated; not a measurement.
{"property": "energy of slip along a plane", "host": "InN", "host_structure": "wurtzite", "slip": "slip by 1/3[1 -1 0 0] on (0 0 0 1), in the glide set", "series": ["The slip by 1/3[1 -1 0 0] on (0 0 0 1), in the glide set in wurtzite crystals", "Slip in wurtzite InN"], "definition": "It's the generalised stacking-fault energy: the excess over the perfect crystal, for each unit of area, as the crystal above a plane slips on that below. Its highest value is the unstable fault energy, and isn't a dislocation's Peierls barrier. On the straight path the atoms and the cell relax only along the normal. No atom relaxes along the vector, and the plane keeps its smallest cell, so a lower route may exist. Where the plane has unlike gaps between its layers of atoms, the curve is for one of them, which the structure shows.", "method": "r²SCAN, with plane waves and PAW, in a leaning periodic cell of 16 atoms with no vacuum, and one slip plane in its 23 Å. The learned potential PET-MAD mapped 77 shifts, up to 0.7 Å to either side of the straight path. It found no route over 4% lower, and r²SCAN's top fell by under 2% when it was shaken and freed sideways. The plane waves faded out smoothly about a cutoff of 510 eV, with Gaussian smearing of 0.05 eV, and energies are taken to zero width. It was relaxed on 8×8×1 k-points, and its energy is on 13×13×1. The DFT code's search for lower electronic states ran on each final structure, and included magnetic ones. HSE06, PBEsol and LDA repeated the highest points and the end as single points on r²SCAN's structures, at 480, 480 and 480 eV. The structures were scaled by 0.998 for PBEsol and 0.988 for LDA, which brings the pure host to that functional's own volume. HSE06 took the coarser mesh, and its energies add r²SCAN's change from that to the finer one. There is no spin–orbit coupling, and no vibration or temperature. Neighbours are listed out to 2.64 Å, or to 1.22 times the nearest one's distance if that is more.", "known_errors": "The energy of slip hasn't been checked against measurements. Cells half as long again moved six curves' tops by 0.3% on average. A search on a wider grid, with about four times the points, found no lower unbroken path for any of 20 curves drawn at random.", "doubts": ["Some of these results are doubtful; see the notes after them."], "geometry_r2SCAN": {"vector_in_the_printed_cells_ang": [0.0, 2.048, 0.0], "its_length_ang": 2.048, "gap_between_the_atomic_planes_ang": 0.69}, "straight_path": {"highest_energy_mJ_per_m2": {"r2SCAN": 1454, "HSE06": 1462, "PBEsol": 1395, "LDA": 1487}, "agreement": "The methods agree on the sign. They span 92, or 6% of their mean size.", "its_share_of_the_vector": 0.5, "steepest_slope_r2SCAN_GPa": 22.69, "curve_r2SCAN": {"share_of_the_vector": [0.1, 0.2, 0.3, 0.4, 0.5, 0.6, 0.7, 0.8, 0.9, 1.0], "energy_mJ_per_m2": [239, 688, 1094, 1359, 1454, 1375, 1129, 743, 313, 85.6], "restoring_stress_GPa": [19.72, 22.18, 16.79, 8.85, 0.4, -8.01, -15.85, -21.21, -18.93, 0.0], "expansion_along_the_normal_ang": [0.04, 0.12, 0.19, 0.24, 0.26, 0.25, 0.21, 0.14, 0.08, 0.04], "gap_on_the_mesh_eV": [0.73, 0.56, 0.44, 0.37, 0.34, 0.36, 0.42, 0.51, 0.64, 0.72], "shortest_distance_across_the_plane_ang": ["N–In 2.09", "N–In 2.04", "N–In 2.02", "N–In 2.01", "N–In 2.01", "N–In 2.01", "N–In 2.03", "N–In 2.05", "N–In 2.09", "N–In 2.17"]}, "at_the_highest_point_r2SCAN": {"on_the_coarser_mesh_mJ_per_m2": 1454, "nearest_inequivalent_atoms": [{"element": "N", "height_ang": -3.31, "neighbours_ang": "1 In at 2.158, 3 In at 2.167", "bader_charge_e": -1.54}, {"element": "In", "height_ang": -2.6, "neighbours_ang": "1 N at 2.130, 3 N at 2.167", "bader_charge_e": 1.58}, {"element": "N", "height_ang": -0.47, "neighbours_ang": "2 In at 2.011, 1 In at 2.130", "bader_charge_e": -1.52}, {"element": "In", "height_ang": 0.47, "neighbours_ang": "2 N at 2.011, 1 N at 2.163", "bader_charge_e": 1.48}, {"element": "N", "height_ang": 2.64, "neighbours_ang": "1 In at 2.163, 3 In at 2.168", "bader_charge_e": -1.54}, {"element": "In", "height_ang": 3.35, "neighbours_ang": "1 N at 2.158, 3 N at 2.168", "bader_charge_e": 1.54}], "cell_ang": [[3.548, 0.0, 0.0], [1.774, 3.072, 0.0], [0.0, 1.024, 23.152]], "atoms_ang": ["In 1.774 1.024 0.296", "N 1.774 1.024 2.455", "In 3.548 2.048 3.162", "N 3.548 2.048 5.321", "In 1.774 1.024 6.029", "N 1.774 1.024 8.187", "In 3.548 2.048 8.896", "N 3.548 2.048 11.026", "In 1.774 2.048 11.974", "N 1.774 2.048 14.136", "In 3.548 3.072 14.848", "N 3.548 3.072 17.006", "In 1.774 2.048 17.714", "N 1.774 2.048 19.874", "In 3.548 3.072 20.581", "N 3.548 3.072 22.740"]}}, "energy_at_the_straight_path's_end_mJ_per_m2": {"r2SCAN": 85.6, "HSE06": 103, "PBEsol": 70.2, "LDA": 70.3}, "perfect_crystal_r2SCAN": {"space_group": "P6_3mc (186)", "unstrained_cell_to_which_the_indices_refer": {"a_ang": 3.548, "b_ang": 3.548, "c_ang": 5.722, "alpha": 90.0, "beta": 90.0, "gamma": 120.0}, "bulk_modulus_at_fixed_shape_and_sites_GPa": 140, "unstrained_gap_eV": 0.08, "atoms": [{"element": "In", "neighbours_ang": "3 N at 2.161, 1 N at 2.171", "bader_charge_e": 1.55}, {"element": "N", "neighbours_ang": "3 In at 2.161, 1 In at 2.171", "bader_charge_e": -1.55}]}, "notes_on_the_results": {"doubts": ["In HSE06 the DFT code warned of gap_may_close. That is a numerical caution on a cell with little or no gap, and not a finding."]}, "run_times": ["r²SCAN relaxation of the perfect crystal, in the DFT code (4 atoms): 14 s on 8 vCPUs (AMD EPYC).", "a search of paths of slip on the learned potential PET-MAD (8 atoms): 15 s on 16 vCPUs (AMD EPYC).", "r²SCAN single points of the perfect crystal, in the DFT code (16 atoms): 34 s on 8 vCPUs (Intel Xeon).", "r²SCAN relaxations and single points along a slip, in the DFT code, 2 runs (16 atoms): 88 to 604 s each on 16 vCPUs (Intel Xeon, Intel Xeon 6975P-C).", "HSE06 single points on r²SCAN's structures, in the DFT code (16 atoms): 315 s on 16 vCPUs (Intel Xeon 6975P-C).", "PBEsol search for the perfect crystal's volume, in the DFT code (4 atoms): 5 s on 8 vCPUs (AMD EPYC).", "PBEsol single points on r²SCAN's structures, in the DFT code (16 atoms): 75 s on 16 vCPUs (AMD EPYC 9755).", "LDA search for the perfect crystal's volume, in the DFT code (4 atoms): 6 s on 8 vCPUs (AMD EPYC).", "LDA single points on r²SCAN's structures, in the DFT code (16 atoms): 71 s on 16 vCPUs (Intel Xeon 6975P-C)."]}